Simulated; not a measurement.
{"material": "R-3m Ti₈C₅(0001) on R3m MoS₂(0001)", "family": "metals on semiconductors and insulators", "design": {"substrate": "MoS2 R3m", "film": "Ti8C5", "fit": 1}, "method": "One abrupt interface between two stoichiometric slabs in vacuum, at 0 K, with the film strained to the substrate. Indices are on the axes of each space group's standard setting. Each crystal was relaxed beforehand in r²SCAN+rVV10 in VASP. The learned potential PET-MAD ranked its faces and endings, and with D3 chose the arrangement, and but for magnetic metals and some other magnets set the film's thinning and inner displacements and each slab's far face, which DFT holds as they are. r²SCAN+rVV10 in our DFT code (PAW, 480 eV, dipole correction) relaxed up to 6 Å on each side of the interface, and the same atoms of each slab alone, for up to three pairs of endings. The values are those of the pair with the highest work of separation less the cost of its two cuts, which is the potential's less what the bare slabs gain in DFT. Band edges are those of the unstrained bulk crystals in HSE06, plus any spin–orbit shift from r²SCAN in VASP, lined up by the atoms' potentials in each slab's middle, and followed to the interface along any field there.", "check_against_measurements": {"summary": "The barriers were compared with published measurements on 249 pairs, whatever face was measured and with a pair's two barriers related by its measured gap, and were 0.45 eV off for electrons and 0.53 for holes (root mean square), with the largest misses on wide gaps. Their differences between two substrates under one metal beat predicting none, though for electrons only narrowly without the gaps of over 5 eV, but those between two metals on one substrate didn't: they were 0.44 eV off against 0.38, though 70% of those measured at 0.2 eV or more had the right sign. The works were compared with those of 62 pairs, mostly from liquid drops on ceramics or glass and then raised by 28% (the median by which the solid metals' calculated surface energies exceed their liquids' measured surface tensions), and were 0.76 J/m² too high on average, most of all on nitrides, SiC and diamond, and their differences were worse than predicting none (1.04 against 0.54 J/m²). The dipole is unchecked. Where two metals' barriers were calculated to differ by 0.65 eV or more, the measured difference was typically a third of that, so a ranking of metals is the calculation's, and may not hold in real contacts. The 25 electron barriers that were calculated at 0.6 eV or less, with 1.5 eV or more for holes, were 0.5 eV too low on average. About a fifth of the library was added after this comparison: most of its magnets, ordered alloys and semimetals, every crystal of over 24 atoms, and those with Pr, Nd or a noble gas. Eleven electron barriers with those metals, seven of them Cr's, were then 0.77 eV off, or 0.43 without Cr on BN, which was 2.2 eV too low. Three more were stopped unfinished.", "properties": {"electron barrier": {"bar": "missed, with an error in a change of substrate of 0.63 eV, against a bar of 0.40 and 1.31 for predicting no change", "least_change_taken_as_resolved": "0.65 eV"}, "hole barrier": {"bar": "missed, with an error in a change of substrate of 0.80 eV, against a bar of 0.40 and 1.71 for predicting no change", "least_change_taken_as_resolved": "0.8 eV"}}, "failed": {"a barrier's change between two metals on one substrate": "an error of 0.44 eV, against a bar of 0.40 and 0.38 for predicting no change", "work of separation": "an error in a change of 1.04 J/m², against a bar of 0.45 and 0.54 for predicting no change"}}, "known_limit": "Against measurements of liquid metals on crystals with a gap, this method's works of separation did worse than predicting no change. They are those of ideal, clean faces, and can be many times the measured ones, above all on diamond, SiC and nitrides. Our DFT code often warns that a k-mesh, which is shifted off Γ, lacks the crystal's symmetry. For 107 bulk crystals with that warning, the HSE06 gaps were within 0.1 eV of VASP's. Its effect on the slabs is untested.", "warnings": ["Nothing tests how far the two crystals would react in time, or whether this interface could be grown. Other faces, endings or oxygen contents can give very different values."], "substrate": {"formula": "MoS2", "space_group": "R3m", "lattice_lengths_A": [3.178, 3.178, 18.608], "face": "(0001)", "cells_in_the_ending": 1, "outer_planes_before_relaxing": "S, Mo at 1.6 Å", "on_the_relaxed_bare_face": "each element's outermost atom lies at a depth of 0.0 Å for S and 1.6 Å for Mo", "hse06_gap_eV": 1.41, "r2scan_rvv10_gap_without_spin_orbit_coupling_eV": 1.02, "spin_orbit_coupling_included": true, "bare_ionisation_energy_eV": 5.74, "bare_electron_affinity_eV": 4.33}, "film": {"formula": "Ti8C5", "space_group": "R-3m", "lattice_lengths_A": [6.117, 6.117, 14.826], "face": "(0001)", "cells_in_the_ending": 1, "outer_planes_before_relaxing": "Ti₄, C₄ at 1.2 Å, Ti₄ at 2.3 Å", "on_the_relaxed_bare_face": "each element's outermost atom lies at a depth of 0.0 Å for Ti and 1.0 Å for C", "note": "The lattice lengths are the unstrained crystal's, and the bare levels the strained film's.", "bare_work_function_eV": 4.51}, "fit": "1 cell of Ti₈C₅(0001) on 4 of MoS₂(0001), with [1-210] along [1-210], in 35.0 Å² and 87 atoms; the film is strained by +3.9% and +3.9% in the plane and −1.9% along its normal", "values": {"electron_barrier_eV": 0.53, "hole_barrier_eV": 0.88, "work_of_separation_J_per_m2": 3.29, "shortest_distance_across_A": 2.43, "interface_dipole_eV": -0.34}, "standard_errors": {}, "definitions": {"electron_barrier_eV": "The substrate's conduction edge less the Fermi level.", "hole_barrier_eV": "The Fermi level less the substrate's valence edge.", "work_of_separation_J_per_m2": "The energy to part the interface into two relaxed slabs, with the film still strained.", "shortest_distance_across_A": "The shortest distance between an atom of the substrate and one of the film.", "interface_dipole_eV": "How far joining raises the film's levels against the substrate's, from where a common vacuum level puts them."}, "search": ["the learned potential PET-MAD, with D3's dispersion, relaxed 32 placings of 2 pairs of endings, and has a work of separation of 3.40 J/m² for this one", "MoS₂ ends, before relaxing and in one cell of its face, in S, Mo at 1.6 Å", "Ti₈C₅ ends, before relaxing and in one cell of its face, in Ti₄, C₄ at 1.2 Å, Ti₄ at 2.3 Å"], "other_endings": ["in the same DFT with Ti₈C₅ ending in C, Ti₄ at 1.3 Å, C₄ at 2.5 Å, which ranks 1.49 J/m² behind: electron barrier 0.84 eV, hole barrier 0.57 eV, dipole −0.60 eV and work of separation 1.79 J/m², with a bare work function of 4.57 eV for Ti₈C₅ and C–S nearest across (its joined cell's furthest atom, of S, moved 0.49 Å)"], "bonding": "shortest distance across 2.43 Å (Ti–S, the film's atom first); contacts within 1.17 times their covalent radii and 0.7 Å of both atoms' shortest: Ti–S 34.3 per nm² at 2.43–2.49 Å", "structure": {"cell_A": [[6.355, 0.0, 0.0], [-3.178, 5.504, 0.0], [0.0, 0.0, 50.4]], "symbols": "S Mo S S Mo S S Mo S S Mo S S Mo S S Mo S S Mo S S Mo S S Mo S S Mo S S Mo S S Mo S S Mo S S Mo S S Mo S S Mo S C Ti Ti Ti Ti C C C C Ti Ti Ti Ti C Ti Ti Ti Ti C C C C Ti Ti Ti Ti C Ti Ti Ti Ti C C C C Ti Ti Ti Ti", "substrate_atoms": 48, "positions_from_the_learned_potential_A": [[1.59, 0.93, 6.99], [1.59, 2.76, 8.54], [1.59, 0.93, 10.09], [-0.0, 0.0, 13.13], [-0.0, 1.83, 14.68], [0.0, 0.0, 16.24], [-0.0, 1.83, 19.33], [1.59, 0.92, 20.89], [0.0, 1.83, 22.44], [1.59, 0.91, 25.41], [1.59, 2.75, 26.94], [1.59, 0.92, 28.66], [-0.0, 3.68, 6.99], [3.18, 0.01, 8.54], [-0.0, 3.68, 10.09], [4.77, 2.75, 13.13], [-1.59, 4.59, 14.68], [-1.59, 2.75, 16.24], [-1.59, 4.59, 19.33], [-0.0, 3.67, 20.89], [-1.59, 4.59, 22.44], [0.0, 3.66, 25.4], [0.0, 5.49, 26.93], [0.01, 3.66, 28.66], [4.76, 0.93, 6.99], [-1.59, 2.76, 8.54], [4.76, 0.93, 10.09], [3.18, 0.0, 13.13], [3.18, 1.83, 14.68], [3.18, 0.0, 16.24], [3.18, 1.83, 19.33], [4.77, 0.92, 20.89], [3.18, 1.83, 22.44], [4.77, 0.91, 25.41], [-1.58, 2.74, 26.94], [4.78, 0.92, 28.66], [3.18, 3.68, 6.99], [-0.0, 0.01, 8.54], [3.18, 3.68, 10.09], [1.59, 2.75, 13.13], [1.59, 4.59, 14.68], [1.59, 2.75, 16.24], [1.59, 4.59, 19.33], [3.18, 3.67, 20.89], [1.59, 4.59, 22.44], [3.18, 3.66, 25.41], [3.18, 5.5, 26.94], [3.18, 3.67, 28.66], [3.19, 3.67, 43.41], [-1.71, 4.51, 42.29], [1.72, 4.51, 42.3], [3.19, 1.98, 42.3], [0.0, 1.83, 42.22], [3.18, 0.0, 41.29], [-1.58, 2.75, 41.15], [0.0, 0.0, 41.15], [1.59, 2.75, 41.16], [3.18, 3.67, 39.96], [4.82, 0.95, 40.02], [1.54, 0.95, 40.02], [0.01, 3.61, 40.02], [0.01, 1.83, 38.74], [1.52, 2.72, 37.46], [-1.52, 2.7, 37.46], [0.01, 0.08, 37.46], [0.01, 5.5, 37.47], [3.18, 3.67, 36.33], [1.59, 0.92, 36.32], [0.01, 3.67, 36.32], [4.77, 0.92, 36.33], [0.01, 1.83, 35.18], [-1.51, 4.62, 35.19], [1.53, 4.63, 35.19], [3.18, 1.76, 35.19], [0.01, 5.5, 33.92], [4.69, 0.87, 32.64], [1.68, 0.87, 32.64], [0.01, 3.77, 32.64], [3.19, 3.67, 32.59], [0.01, 1.84, 31.54], [1.61, 4.58, 31.49], [3.19, 1.85, 31.49], [-1.59, 4.58, 31.49], [3.19, 0.0, 30.34], [1.57, 2.74, 30.38], [-1.55, 2.74, 30.38], [0.01, 0.03, 30.38]], "relaxed_positions_A": [[1.59, 0.93, 6.99], [1.59, 2.76, 8.54], [1.59, 0.93, 10.09], [0.0, 0.0, 13.13], [0.0, 1.83, 14.68], [0.0, 0.0, 16.24], [0.0, 1.83, 19.33], [1.59, 0.92, 20.89], [0.0, 1.83, 22.44], [1.59, 0.92, 25.49], [1.59, 2.75, 27.03], [1.59, 0.92, 28.7], [-0.0, 3.68, 6.99], [3.18, 0.01, 8.54], [-0.0, 3.68, 10.09], [4.77, 2.75, 13.13], [-1.59, 4.59, 14.68], [-1.59, 2.75, 16.24], [-1.59, 4.59, 19.33], [0.0, 3.67, 20.89], [-1.59, 4.59, 22.44], [0.01, 3.67, 25.5], [-0.0, 5.51, 27.03], [0.01, 3.67, 28.7], [4.76, 0.93, 6.99], [-1.59, 2.76, 8.54], [4.76, 0.93, 10.09], [3.18, 0.0, 13.13], [3.18, 1.83, 14.68], [3.18, 0.0, 16.24], [3.18, 1.83, 19.33], [4.77, 0.92, 20.89], [3.18, 1.83, 22.44], [4.77, 0.91, 25.5], [-1.58, 2.75, 27.03], [4.77, 0.92, 28.7], [3.18, 3.68, 6.99], [-0.0, 0.01, 8.54], [3.18, 3.68, 10.09], [1.59, 2.75, 13.13], [1.59, 4.59, 14.68], [1.59, 2.75, 16.24], [1.59, 4.59, 19.33], [3.18, 3.67, 20.89], [1.59, 4.59, 22.44], [3.18, 3.67, 25.5], [3.18, 5.5, 27.03], [3.18, 3.67, 28.7], [3.19, 3.67, 43.4], [-1.71, 4.51, 42.28], [1.72, 4.51, 42.28], [3.18, 1.98, 42.28], [-0.0, 1.83, 42.2], [3.18, 0.0, 41.28], [-1.58, 2.75, 41.14], [0.0, 0.0, 41.14], [1.59, 2.75, 41.15], [3.18, 3.67, 39.95], [4.82, 0.94, 40.01], [1.54, 0.95, 40.01], [0.01, 3.61, 40.01], [0.0, 1.83, 38.73], [1.52, 2.72, 37.45], [-1.52, 2.7, 37.45], [0.01, 0.08, 37.45], [0.0, 5.5, 37.45], [3.18, 3.67, 36.31], [1.59, 0.92, 36.31], [0.0, 3.67, 36.31], [4.77, 0.92, 36.31], [0.01, 1.83, 35.17], [-1.52, 4.62, 35.17], [1.53, 4.63, 35.17], [3.18, 1.76, 35.17], [0.0, 5.5, 33.89], [4.69, 0.87, 32.61], [1.67, 0.87, 32.61], [0.0, 3.76, 32.61], [3.18, 3.67, 32.57], [0.01, 1.83, 31.56], [1.61, 4.58, 31.49], [3.18, 1.85, 31.49], [-1.6, 4.58, 31.49], [3.18, 0.0, 30.3], [1.57, 2.74, 30.35], [-1.57, 2.74, 30.35], [0.0, 0.02, 30.35]], "largest_force_eV_per_A": 0.017}, "run_times": ["structure search with the learned potential PET-MAD and D3 (87 atoms): 91 s on 16 vCPUs (AMD EPYC).", "r²SCAN+rVV10 potentials and edges of a bulk crystal in our DFT code (3 atoms): 9 s on 16 vCPUs (AMD EPYC).", "HSE06 band edges of a bulk crystal in our DFT code (3 atoms): 17 s on 16 vCPUs (AMD EPYC).", "r²SCAN+rVV10 relaxation of a slab in our DFT code, 5 runs (39 to 87 atoms): 28 to 475 s each on 16 vCPUs (AMD EPYC, Intel Xeon).", "r²SCAN+rVV10 single point of a slab in our DFT code, 5 runs (39 to 87 atoms): 38 to 278 s each on 16 vCPUs (AMD EPYC, Intel Xeon)."]}